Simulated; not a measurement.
{"series": "Competing phases: a (hkl) superlattice of rock-salt MgO and CaO, with 3 and 1 planes of cations in turn, stress-free", "what_changes": "the layers' plane", "about": "These values are gathered from the members' own records, and the series may have further members that aren't given here. A pair of members is compared in the methods that have both. The methods disagree on it if two put it in opposite orders, each by more than any stated margin, and it's otherwise too close to tell if one is within that margin. Signs are counted likewise. A percentage is null where the mean size is within the margin. Agreement between methods doesn't show that they're right.", "quantities": [{"quantity": "its energy over the compounds into which it could split, in meV per formula unit", "methods_and_checks": ["DFT in VASP at 0 K, in small ordered cells, from structures that the learned potential PET-MAD proposed. Each functional has its own relaxations, but for HSE06, which is on the r²SCAN+rVV10 structures. For such cells it has no check against measurements."], "members": [{"member": "(001)", "r²SCAN+rVV10": 241.8, "PBEsol": 198.4, "LDA": 210.7, "HSE06": 232.0}, {"member": "(110)", "r²SCAN+rVV10": 209.3, "PBEsol": 172.2, "LDA": 180.4, "HSE06": 202.7}, {"member": "(111)", "r²SCAN+rVV10": 149.6, "PBEsol": 125.2, "LDA": 127.2, "HSE06": 152.0}], "agreement": {"margin": 1.5, "all methods": {"on_each_member's_sign": {"agree": 3, "disagree": 0}, "on_each_pair's_order": {"agree": 3, "disagree": 0}}, "PBEsol against r²SCAN+rVV10": {"on_each_member's_sign": {"agree": 3, "disagree": 0}, "on_each_pair's_order": {"agree": 3, "disagree": 0}, "mean_difference": -35.0, "mean_absolute_difference_as_percent_of_the_mean_size": 17.5, "mean_absolute_difference_in_changes_between_members_as_percent_of_their_mean_size": 20.6}, "LDA against r²SCAN+rVV10": {"on_each_member's_sign": {"agree": 3, "disagree": 0}, "on_each_pair's_order": {"agree": 3, "disagree": 0}, "mean_difference": -27.5, "mean_absolute_difference_as_percent_of_the_mean_size": 13.7, "mean_absolute_difference_in_changes_between_members_as_percent_of_their_mean_size": 9.4}, "HSE06 against r²SCAN+rVV10": {"on_each_member's_sign": {"agree": 3, "disagree": 0}, "on_each_pair's_order": {"agree": 3, "disagree": 0}, "mean_difference": -4.67, "mean_absolute_difference_as_percent_of_the_mean_size": 3.1, "mean_absolute_difference_in_changes_between_members_as_percent_of_their_mean_size": 13.2}}}]}